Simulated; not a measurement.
{"material": "P6₃/mmc WS₂(0001) on P-6c2 BaTiSi₃O₉(0001)", "family": "junctions of semiconductors and insulators", "design": {"substrate": "BaTiSi3O9", "film": "WS2", "fit": 1}, "method": "One abrupt interface between two stoichiometric slabs in vacuum, at 0 K, with the film strained to the substrate. Indices are on the axes of each space group's standard setting. Each crystal was relaxed beforehand in r²SCAN+rVV10 in VASP. The learned potential PET-MAD ranked its faces and endings, and with D3 chose the arrangement, and but for magnetic metals and some other magnets set the film's thinning and inner displacements and each slab's far face, which DFT holds as they are. r²SCAN+rVV10 in our DFT code (PAW, 480 eV, dipole correction) relaxed up to 6 Å on each side of the interface, and the same atoms of each slab alone, for up to three pairs of endings. The values are those of the pair with the highest work of separation less the cost of its two cuts, which is the potential's less what the bare slabs gain in DFT. Band edges are those of the unstrained bulk crystals in HSE06, plus any spin–orbit shift from r²SCAN in VASP, lined up by the atoms' potentials in each slab's middle, and followed to the interface along any field there.", "check_against_measurements": {"summary": "The valence offsets were compared with published measurements on 103 pairs, whatever face was measured, and the conduction offsets on 40, many of them derived from measured gaps. They were 0.91 and 0.93 eV off (root mean square). Half of the valence offsets were within 0.38 eV, but 19 missed by over 1 eV, and the worst by 3.9 eV. Sorted afterwards, those with a face that is said to be made neutral by a partly filled plane, or with a warning of a field, did no better than predicting no change, and those with a gap of over 6 eV were about 1.2 eV off. The work and the dipole are unchecked. About a fifth of the library was added after this comparison: most of its magnets, ordered alloys and semimetals, every crystal of over 24 atoms, and those with Pr, Nd or a noble gas.", "properties": {"valence offset": {"bar": "missed, with a mean error in a change of 0.92 eV, against a bar of 0.35 and 1.76 for predicting no change", "least_change_taken_as_resolved": "0.95 eV"}, "conduction offset": {"bar": "missed, with a mean error in a change of 0.70 eV, against a bar of 0.35 and 1.42 for predicting no change", "least_change_taken_as_resolved": "0.95 eV"}}}, "warnings": ["Only those faces of BaTiSi₃O₉ that have small cells were tried, so it may have one of lower energy.", "Nothing tests how far the two crystals would react in time, or whether this interface could be grown. Other faces, endings or oxygen contents can give very different values."], "caution": "Some of these results are doubtful; see the notes after them.", "substrate": {"formula": "BaTiSi3O9", "space_group": "P-6c2", "lattice_lengths_A": [6.63, 6.63, 9.784], "face": "(0001)", "cells_in_the_ending": 2, "outer_planes_before_relaxing": "O₃, Si₆O₆ at 1.3 Å, O₆ at 2.7 Å", "on_the_relaxed_bare_face": "each element's outermost atom lies at a depth of 0.0 Å for O, 0.5 Å for Si, 2.8 Å for Ba and 3.3 Å for Ti", "hse06_gap_eV": 5.07, "r2scan_rvv10_gap_without_spin_orbit_coupling_eV": 3.72, "spin_orbit_coupling_included": true, "bare_ionisation_energy_eV": 8.27, "bare_electron_affinity_eV": 3.2}, "film": {"formula": "WS2", "space_group": "P6_3/mmc", "lattice_lengths_A": [3.167, 3.167, 12.419], "face": "(0001)", "cells_in_the_ending": 1, "outer_planes_before_relaxing": "S, W at 1.6 Å", "on_the_relaxed_bare_face": "each element's outermost atom lies at a depth of 0.0 Å for S and 1.5 Å for W", "note": "The lattice lengths are the unstrained crystal's, and the bare levels the strained film's.", "hse06_gap_eV": 1.5, "r2scan_rvv10_gap_without_spin_orbit_coupling_eV": 1.11, "spin_orbit_coupling_included": true, "bare_ionisation_energy_eV": 5.7, "bare_electron_affinity_eV": 4.19}, "fit": "8 cells of WS₂(0001) on 2 of BaTiSi₃O₉(0001), with [11-20] along [11-20], in 76.1 Å² and 208 atoms; the film is strained by +4.7% and +4.7% in the plane and −1.6% along its normal", "values": {"valence_offset_eV": 2.27, "conduction_offset_eV": -1.3, "work_of_separation_J_per_m2": 0.33, "shortest_distance_across_A": 3.01, "interface_dipole_eV": -0.31, "alignment": "straddling (type I), with the lower conduction edge in WS₂ and the higher valence edge in WS₂"}, "standard_errors": {"work_of_separation_J_per_m2": 0.03, "valence_offset_eV": 0.05, "conduction_offset_eV": 0.05, "interface_dipole_eV": 0.09, "shortest_distance_across_A": 0.09}, "definitions": {"valence_offset_eV": "The film's valence edge less the substrate's.", "conduction_offset_eV": "The film's conduction edge less the substrate's.", "work_of_separation_J_per_m2": "The energy to part the interface into two relaxed slabs, with the film still strained.", "shortest_distance_across_A": "The shortest distance between an atom of the substrate and one of the film.", "interface_dipole_eV": "How far joining raises the film's levels against the substrate's, from where a common vacuum level puts them.", "standard_errors": "Rough allowances for tied endings, a field in a slab, charge in r²SCAN's bands or a semimetal's gap on the k-mesh. They aren't statistical, and leave out the method's own error."}, "search": ["the learned potential PET-MAD, with D3's dispersion, relaxed 32 placings of 2 pairs of endings, and has a work of separation of 0.32 J/m² for this one", "BaTiSi₃O₉(0001) is made neutral by a partly filled outer plane, and ends, before relaxing and in 2 cells of its face, in O₃, Si₆O₆ at 1.3 Å, O₆ at 2.7 Å", "WS₂ ends, before relaxing and in one cell of its face, in S, W at 1.6 Å"], "other_endings": ["in the same DFT with BaTiSi₃O₉ ending in O₃, Ba₂Ti₂ at 1.1 Å, O₆ at 2.2 Å, which ranks 0.05 J/m² behind: valence offset +2.37 eV, conduction offset −1.20 eV, dipole −0.13 eV and work of separation 0.28 J/m², with a bare ionisation energy of 8.19 eV for BaTiSi₃O₉ and S–O nearest across (its joined cell's furthest atom, of S, moved 1.94 Å; less sure, for a rearranged joined cell and a rearranged bare slab)", "another pair of endings ties with the first, in this ranking or in the potential's alone, so its values could have come first"], "bonding": "shortest distance across 3.01 Å (S–O, the film's atom first); contacts within 1.17 times their covalent radii and 0.7 Å of both atoms' shortest: none", "structure": {"cell_A": [[6.63, 0.0, 0.0], [0.0, 11.484, 0.0], [0.0, 0.0, 56.0]], "symbols": "O O O Ba Ti Ba Ti O O O O O O Si Si Si O O O Si Si Si O O O O O O O O O Ba Ti Ba Ti O O O O O O Si Si Si O O O Si Si Si O O O O O O O O O Ba Ti Ba Ti O O O O O O Si Si Si O O O Si Si Si O O O O O O O O O Ba Ti Ba Ti O O O O O O Si Si Si O O O Si Si Si O O O O O O S W S S W S S W S S W S S W S S W S S W S S W S S W S S W S S W S S W S S W S S W S S W S S W S S W S S W S S W S S W S S W S S W S S W S S W S S W S S W S S W S S W S S W S S W S S W S S W S", "substrate_atoms": 112, "positions_from_the_learned_potential_A": [[3.29, 9.59, 6.5], [6.51, 2.59, 6.6], [5.57, 5.21, 6.79], [0.02, 0.51, 7.76], [3.3, 9.65, 8.14], [3.5, 5.8, 7.79], [6.35, 3.94, 7.7], [4.16, 8.16, 8.9], [1.56, 9.63, 8.85], [4.17, 11.18, 8.82], [0.73, 2.52, 9.06], [4.8, 3.75, 8.86], [0.95, 5.21, 8.76], [1.61, 2.35, 10.36], [3.82, 0.32, 10.29], [4.48, 3.18, 10.32], [2.27, 0.82, 10.29], [4.83, 1.59, 10.43], [2.87, 3.38, 10.5], [4.98, 7.99, 10.29], [0.57, 5.94, 10.13], [1.15, 8.9, 10.25], [5.63, 6.49, 10.17], [1.5, 7.31, 10.21], [6.17, 9.1, 10.36], [1.75, 9.64, 11.54], [4.18, 10.84, 11.52], [4.05, 8.08, 11.59], [5.1, 3.98, 11.55], [0.88, 5.14, 11.5], [0.74, 2.35, 11.72], [0.0, 0.0, 12.69], [3.32, 9.57, 12.69], [3.32, 5.74, 12.69], [6.63, 3.83, 12.69], [4.92, 9.63, 13.8], [2.46, 10.93, 13.8], [2.57, 8.15, 13.8], [1.6, 3.89, 13.8], [5.77, 5.18, 13.8], [5.88, 2.41, 13.8], [5.0, 2.31, 15.14], [2.82, 0.25, 15.14], [2.12, 3.18, 15.14], [4.36, 0.8, 15.14], [1.82, 1.57, 15.14], [3.76, 3.38, 15.14], [1.69, 8.06, 15.14], [6.13, 5.99, 15.14], [5.44, 8.92, 15.14], [1.05, 6.54, 15.14], [5.14, 7.31, 15.14], [0.44, 9.12, 15.14], [2.57, 8.15, 16.48], [4.92, 9.63, 16.48], [2.46, 10.93, 16.48], [5.88, 2.41, 16.48], [1.6, 3.89, 16.48], [5.77, 5.18, 16.48], [0.0, 0.0, 17.58], [3.32, 9.57, 17.58], [3.32, 5.74, 17.58], [6.63, 3.83, 17.58], [4.06, 8.15, 18.69], [1.71, 9.63, 18.69], [4.17, 10.93, 18.69], [0.75, 2.41, 18.69], [5.03, 3.89, 18.69], [0.86, 5.18, 18.69], [1.63, 2.31, 20.03], [3.81, 0.25, 20.03], [4.51, 3.18, 20.03], [2.27, 0.8, 20.03], [4.81, 1.57, 20.03], [2.87, 3.38, 20.03], [4.94, 8.06, 20.03], [0.5, 5.99, 20.03], [1.19, 8.92, 20.03], [5.58, 6.54, 20.03], [1.49, 7.31, 20.03], [6.19, 9.12, 20.03], [1.75, 9.71, 21.3], [4.25, 10.91, 21.35], [4.01, 8.13, 21.36], [5.03, 3.89, 21.41], [0.94, 5.13, 21.31], [0.68, 2.36, 21.34], [0.0, 11.25, 22.54], [3.32, 9.61, 22.47], [3.48, 5.95, 22.93], [0.08, 3.88, 22.34], [4.84, 9.13, 23.66], [2.58, 11.38, 23.34], [2.13, 8.72, 23.58], [1.74, 3.63, 23.37], [6.29, 5.31, 23.53], [5.69, 2.53, 23.92], [4.5, 2.33, 24.88], [2.51, 0.23, 24.9], [1.75, 3.24, 24.92], [4.05, 0.85, 25.29], [1.57, 1.61, 25.18], [3.42, 3.46, 25.25], [1.84, 8.67, 25.21], [0.22, 5.86, 24.96], [5.14, 8.38, 25.12], [1.51, 6.86, 25.13], [5.47, 6.72, 25.32], [0.05, 8.95, 25.46], [3.57, 8.37, 25.73], [2.05, 10.39, 25.67], [0.8, 4.38, 25.65], [3.49, 9.48, 49.5], [1.84, 10.44, 47.98], [3.49, 9.48, 46.45], [1.83, 10.45, 43.38], [3.49, 9.5, 41.86], [1.83, 10.45, 40.34], [3.49, 9.49, 37.27], [1.83, 10.45, 35.75], [3.49, 9.49, 34.22], [1.84, 8.54, 31.29], [3.49, 7.57, 29.77], [1.82, 8.53, 28.26], [1.84, 0.87, 49.5], [0.18, 1.83, 47.98], [1.84, 0.87, 46.45], [0.17, 1.84, 43.38], [1.83, 0.88, 41.86], [0.17, 1.84, 40.34], [1.83, 0.88, 37.27], [0.17, 1.84, 35.75], [1.83, 0.88, 34.22], [0.18, 11.42, 31.28], [1.82, 10.45, 29.76], [0.17, 11.39, 28.22], [0.18, 9.48, 49.5], [5.15, 10.44, 47.98], [0.18, 9.48, 46.45], [5.15, 10.45, 43.38], [0.17, 9.5, 41.86], [5.15, 10.45, 40.34], [0.17, 9.49, 37.27], [5.15, 10.45, 35.75], [0.17, 9.49, 34.22], [5.14, 8.54, 31.29], [0.17, 7.58, 29.79], [5.15, 8.53, 28.27], [5.15, 0.87, 49.5], [3.5, 1.83, 47.98], [5.15, 0.87, 46.45], [3.49, 1.84, 43.38], [5.15, 0.88, 41.86], [3.49, 1.84, 40.34], [5.14, 0.88, 37.27], [3.49, 1.84, 35.75], [5.15, 0.88, 34.22], [3.49, 11.41, 31.28], [5.15, 10.45, 29.77], [3.49, 11.38, 28.25], [3.49, 3.74, 49.5], [1.84, 4.7, 47.98], [3.49, 3.74, 46.45], [1.83, 4.71, 43.38], [3.49, 3.75, 41.86], [1.83, 4.71, 40.34], [3.49, 3.75, 37.27], [1.83, 4.71, 35.75], [3.49, 3.75, 34.22], [1.83, 2.78, 31.25], [3.5, 1.82, 29.74], [1.84, 2.79, 28.23], [1.84, 6.61, 49.5], [0.18, 7.57, 47.98], [1.84, 6.61, 46.45], [0.17, 7.58, 43.38], [1.83, 6.62, 41.86], [0.17, 7.58, 40.34], [1.83, 6.62, 37.27], [0.17, 7.58, 35.75], [1.83, 6.62, 34.22], [0.17, 5.65, 31.27], [1.84, 4.71, 29.75], [0.17, 5.69, 28.26], [0.18, 3.74, 49.5], [5.15, 4.7, 47.98], [0.18, 3.74, 46.45], [5.15, 4.71, 43.38], [0.17, 3.75, 41.86], [5.15, 4.71, 40.34], [0.17, 3.75, 37.27], [5.15, 4.71, 35.75], [0.17, 3.75, 34.22], [5.15, 2.79, 31.24], [0.18, 1.82, 29.73], [5.15, 2.78, 28.2], [5.15, 6.61, 49.5], [3.5, 7.57, 47.98], [5.15, 6.61, 46.45], [3.49, 7.58, 43.38], [5.15, 6.62, 41.86], [3.49, 7.58, 40.34], [5.14, 6.62, 37.27], [3.49, 7.58, 35.75], [5.15, 6.62, 34.22], [3.49, 5.65, 31.27], [5.14, 4.71, 29.74], [3.48, 5.68, 28.22]], "relaxed_positions_A": [[3.29, 9.59, 6.5], [6.51, 2.59, 6.6], [5.57, 5.21, 6.79], [0.02, 0.51, 7.76], [3.3, 9.65, 8.14], [3.5, 5.8, 7.79], [6.35, 3.94, 7.7], [4.16, 8.16, 8.9], [1.56, 9.63, 8.85], [4.17, 11.18, 8.82], [0.73, 2.52, 9.06], [4.8, 3.75, 8.86], [0.95, 5.21, 8.76], [1.61, 2.35, 10.36], [3.82, 0.32, 10.29], [4.48, 3.18, 10.32], [2.27, 0.82, 10.29], [4.83, 1.59, 10.43], [2.87, 3.38, 10.5], [4.98, 7.99, 10.29], [0.57, 5.94, 10.13], [1.15, 8.9, 10.25], [5.63, 6.49, 10.17], [1.5, 7.31, 10.21], [6.17, 9.1, 10.36], [1.75, 9.64, 11.54], [4.18, 10.84, 11.52], [4.05, 8.08, 11.59], [5.1, 3.98, 11.55], [0.88, 5.14, 11.5], [0.74, 2.35, 11.72], [0.0, 0.0, 12.69], [3.32, 9.57, 12.69], [3.32, 5.74, 12.69], [6.63, 3.83, 12.69], [4.92, 9.63, 13.8], [2.46, 10.93, 13.8], [2.57, 8.15, 13.8], [1.6, 3.89, 13.8], [5.77, 5.18, 13.8], [5.88, 2.41, 13.8], [5.0, 2.31, 15.14], [2.82, 0.25, 15.14], [2.12, 3.18, 15.14], [4.36, 0.8, 15.14], [1.82, 1.57, 15.14], [3.76, 3.38, 15.14], [1.69, 8.06, 15.14], [6.13, 5.99, 15.14], [5.44, 8.92, 15.14], [1.05, 6.54, 15.14], [5.14, 7.31, 15.14], [0.44, 9.12, 15.14], [2.57, 8.15, 16.48], [4.92, 9.63, 16.48], [2.46, 10.93, 16.48], [5.88, 2.41, 16.48], [1.6, 3.89, 16.48], [5.77, 5.18, 16.48], [0.0, 0.0, 17.58], [3.32, 9.57, 17.58], [3.32, 5.74, 17.58], [6.63, 3.83, 17.58], [4.06, 8.15, 18.69], [1.71, 9.63, 18.69], [4.17, 10.93, 18.69], [0.75, 2.41, 18.69], [5.03, 3.89, 18.69], [0.86, 5.18, 18.69], [1.63, 2.31, 20.03], [3.81, 0.25, 20.03], [4.51, 3.18, 20.03], [2.27, 0.8, 20.03], [4.81, 1.57, 20.03], [2.87, 3.38, 20.03], [4.94, 8.06, 20.03], [0.5, 5.99, 20.03], [1.19, 8.92, 20.03], [5.58, 6.54, 20.03], [1.49, 7.31, 20.03], [6.19, 9.12, 20.03], [1.75, 9.7, 21.3], [4.25, 10.91, 21.35], [4.02, 8.14, 21.36], [5.04, 3.89, 21.41], [0.94, 5.13, 21.31], [0.68, 2.35, 21.34], [-0.0, 11.25, 22.56], [3.31, 9.61, 22.48], [3.47, 5.95, 22.93], [0.08, 3.87, 22.35], [4.83, 9.14, 23.66], [2.58, 11.36, 23.33], [2.13, 8.7, 23.58], [1.75, 3.62, 23.36], [6.3, 5.31, 23.54], [5.69, 2.53, 23.87], [4.49, 2.32, 24.83], [2.51, 0.22, 24.89], [1.76, 3.24, 24.91], [4.05, 0.85, 25.26], [1.57, 1.6, 25.17], [3.43, 3.45, 25.24], [1.85, 8.66, 25.2], [0.23, 5.87, 24.96], [5.14, 8.37, 25.12], [1.51, 6.87, 25.14], [5.48, 6.72, 25.32], [0.06, 8.95, 25.45], [3.57, 8.37, 25.73], [2.05, 10.38, 25.67], [0.81, 4.38, 25.64], [3.5, 9.49, 49.65], [1.84, 10.44, 48.12], [3.5, 9.48, 46.6], [1.83, 10.46, 43.52], [3.49, 9.5, 42.01], [1.83, 10.45, 40.49], [3.49, 9.5, 37.42], [1.83, 10.45, 35.89], [3.49, 9.5, 34.37], [1.84, 8.55, 31.3], [3.49, 7.58, 29.78], [1.82, 8.53, 28.27], [1.84, 0.87, 49.65], [0.18, 1.83, 48.12], [1.84, 0.87, 46.6], [0.17, 1.84, 43.52], [1.83, 0.88, 42.01], [0.17, 1.84, 40.49], [1.83, 0.88, 37.42], [0.17, 1.84, 35.89], [1.83, 0.88, 34.37], [0.18, 11.42, 31.29], [1.82, 10.46, 29.77], [0.17, 11.4, 28.24], [0.18, 9.49, 49.65], [5.15, 10.44, 48.12], [0.18, 9.48, 46.6], [5.15, 10.46, 43.52], [0.17, 9.5, 42.01], [5.15, 10.45, 40.49], [0.17, 9.5, 37.42], [5.15, 10.45, 35.89], [0.17, 9.5, 34.37], [5.14, 8.54, 31.31], [0.17, 7.59, 29.8], [5.15, 8.54, 28.29], [5.15, 0.87, 49.65], [3.5, 1.83, 48.12], [5.15, 0.87, 46.6], [3.49, 1.84, 43.52], [5.15, 0.88, 42.01], [3.49, 1.84, 40.49], [5.15, 0.88, 37.42], [3.49, 1.84, 35.89], [5.15, 0.88, 34.37], [3.49, 11.42, 31.29], [5.15, 10.46, 29.78], [3.49, 11.4, 28.26], [3.5, 3.74, 49.65], [1.84, 4.7, 48.12], [3.5, 3.74, 46.6], [1.83, 4.71, 43.52], [3.49, 3.76, 42.01], [1.83, 4.71, 40.49], [3.49, 3.75, 37.42], [1.83, 4.71, 35.89], [3.49, 3.75, 34.37], [1.83, 2.8, 31.27], [3.49, 1.84, 29.76], [1.84, 2.8, 28.25], [1.84, 6.61, 49.65], [0.18, 7.57, 48.12], [1.84, 6.61, 46.6], [0.17, 7.59, 43.52], [1.83, 6.63, 42.01], [0.17, 7.58, 40.49], [1.83, 6.62, 37.42], [0.17, 7.58, 35.89], [1.83, 6.62, 34.37], [0.17, 5.66, 31.29], [1.83, 4.72, 29.76], [0.17, 5.7, 28.27], [0.18, 3.74, 49.65], [5.15, 4.7, 48.12], [0.18, 3.74, 46.6], [5.15, 4.71, 43.52], [0.17, 3.76, 42.01], [5.15, 4.71, 40.49], [0.17, 3.75, 37.42], [5.15, 4.71, 35.89], [0.17, 3.75, 34.37], [5.15, 2.8, 31.26], [0.17, 1.83, 29.75], [5.15, 2.79, 28.22], [5.15, 6.61, 49.65], [3.5, 7.57, 48.12], [5.15, 6.61, 46.6], [3.49, 7.59, 43.52], [5.15, 6.63, 42.01], [3.49, 7.58, 40.49], [5.15, 6.62, 37.42], [3.49, 7.58, 35.89], [5.15, 6.62, 34.37], [3.49, 5.66, 31.28], [5.14, 4.72, 29.75], [3.48, 5.68, 28.23]], "largest_force_eV_per_A": 0.064}, "notes_on_the_results": {"warnings": ["BaTiSi₃O₉'s bare levels, and so the dipole, are those of its partly filled plane, and may be far from a real surface's. So may the line-up, where the crystals hardly bond.", "In the slab of WS₂, the elements' potentials have shifted from the bulk's by amounts that differ by 0.28 eV, and their mean places its edges.", "The joined cell has rearranged, moving an atom of O in BaTiSi₃O₉ by 1.9 Å and an atom of S in WS₂ by 1.9 Å, and another search could end elsewhere.", "Alone, the slab of BaTiSi₃O₉ has rearranged, moving an atom of O by 1.9 Å, much as in the joined cell. Its bare levels are that slab's, and the work is measured against it.", "Alone, the slab of WS₂ has rearranged, moving an atom of S by 1.9 Å, much as in the joined cell. Its bare levels are that slab's, and the work is measured against it."]}, "run_times": ["structure search with the learned potential PET-MAD and D3 (208 atoms): 409 s on 16 vCPUs (Intel Xeon).", "r²SCAN+rVV10 potentials and edges of a bulk crystal in our DFT code, 2 runs (6 to 28 atoms): 7 to 8 s each on 16 vCPUs (AMD EPYC).", "HSE06 band edges of a bulk crystal in our DFT code (28 atoms): 24 s on 60 vCPUs (Intel Xeon).", "HSE06 band edges of a bulk crystal in our DFT code (6 atoms): 10 s on 16 vCPUs (AMD EPYC).", "r²SCAN+rVV10 relaxation of a slab in our DFT code, 5 runs (96 to 208 atoms): 129 to 1,490 s each on 16 vCPUs (AMD EPYC, Intel Xeon).", "r²SCAN+rVV10 single point of a slab in our DFT code, 5 runs (96 to 208 atoms): 41 to 465 s each on 16 vCPUs (Intel Xeon)."]}